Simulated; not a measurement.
{"series": "W clusters on Cu(100)", "what_changes": "the number of atoms", "about": "These values are gathered from the members' own records, and the series may have further members that aren't given here. A pair of members is compared in the methods that have both. The methods disagree on it if two put it in opposite orders, each by more than any stated margin, and it's otherwise too close to tell if one is within that margin. Signs are counted likewise. A percentage is null where the mean size is within the margin. Agreement between methods doesn't show that they're right.", "quantities": [{"quantity": "binding of the last atom, against a lone adatom, in eV", "methods_and_checks": ["Slab DFT in our DFT code, on the lowest flat and heaped clusters that a search with learned potentials and DFT found. Each semilocal method relaxed those, and any hybrid's or VASP's values are single points. A positive binding is a gain. One that breaks or much stretches a bond of the slab counts as reacted, and is used only where no other was found, or where most clusters react. A cluster is heaped if an atom sits on top of others, or stands over 1.2 Å above one and clearly further from the slab, so an upright one counts. Any other is called flat, and can be tilted, puckered or even three-dimensional. Either may be a saddle. This method missed our own marks against measurements. In r²SCAN+rVV10, dimers' binding on metals had a median error of 47% (0.09 eV; always guessing the measured median gives 34%), too strong in 6 of 14, with the right sign in 10 of 11 changes over 0.1 eV. Lone atoms' binding, nearly all on metals, had a median error of 26% (0.53 eV; always guessing the measured median gives 15%), too strong in 21 of 26, with the right sign in 48 of 62 changes over 0.1 eV. Whether the flat cluster of six is the lower gave the observed wetting in 50 of 59 pairs, and wrongly said 'wets' in 9 and 'does not wet' in 0, while guessing that metals alone are wetted gets 50. No nitride, silica or passivated face was among these. The search can miss a form's lowest cluster, and the slab, its mesh or a sheet's cell can be too small. A search of twice the effort from another seed, on 25 random pairs whose surface mostly stays intact, ended over 0.1 eV lower for 8 of 129 structures and as much higher for 1 (by at most 1.2 eV, or 11% of that one's binding against free atoms). It found 6 forms that the first hadn't, and missed 3. With a denser mesh (and a metal one layer thicker) or a wider sheet, the binding per atom of 12 clusters of four against free atoms moved by at most 0.09 eV (2%). Heaped less flat moved by at most 0.11 eV (10% of its mean size), but for one case whose new search missed the lowest heap, by 2.0 eV."], "members": [{"member": "2 atoms", "r²SCAN+rVV10": 3.03, "RPBE": 3.2, "PBEsol": 3.58}, {"member": "3 atoms", "r²SCAN+rVV10": 2.97, "RPBE": 2.97, "PBEsol": 3.21}, {"member": "4 atoms", "r²SCAN+rVV10": 3.43, "RPBE": 3.37, "PBEsol": 3.71}, {"member": "5 atoms", "note": "A reacted structure lies 0.6 eV lower in r²SCAN+rVV10. Its own record lists doubts.", "r²SCAN+rVV10": 2.62, "RPBE": 2.86, "PBEsol": 2.91}, {"member": "6 atoms", "note": "A reacted structure lies 2.1 eV lower in r²SCAN+rVV10. Its own record lists doubts.", "r²SCAN+rVV10": 2.78, "RPBE": 2.8, "PBEsol": 3.08}], "agreement": {"margin": 0.05, "all methods": {"on_each_member's_sign": {"agree": 5, "disagree": 0}, "on_each_pair's_order": {"agree": 9, "disagree": 1}}, "RPBE against r²SCAN+rVV10": {"on_each_member's_sign": {"agree": 5, "disagree": 0}, "on_each_pair's_order": {"agree": 9, "disagree": 1}, "mean_difference": 0.074, "mean_absolute_difference_as_percent_of_the_mean_size": 3.3, "mean_absolute_difference_in_changes_between_members_as_percent_of_their_mean_size": 41.2}, "PBEsol against r²SCAN+rVV10": {"on_each_member's_sign": {"agree": 5, "disagree": 0}, "on_each_pair's_order": {"agree": 10, "disagree": 0}, "mean_difference": 0.332, "mean_absolute_difference_as_percent_of_the_mean_size": 11.2, "mean_absolute_difference_in_changes_between_members_as_percent_of_their_mean_size": 34.2}}}, {"quantity": "energy per atom over the bulk metal, in eV", "methods_and_checks": ["Slab DFT in our DFT code, on the lowest flat and heaped clusters that a search with learned potentials and DFT found. Each semilocal method relaxed those, and any hybrid's or VASP's values are single points. A positive binding is a gain. One that breaks or much stretches a bond of the slab counts as reacted, and is used only where no other was found, or where most clusters react. A cluster is heaped if an atom sits on top of others, or stands over 1.2 Å above one and clearly further from the slab, so an upright one counts. Any other is called flat, and can be tilted, puckered or even three-dimensional. Either may be a saddle. This method missed our own marks against measurements. In r²SCAN+rVV10, dimers' binding on metals had a median error of 47% (0.09 eV; always guessing the measured median gives 34%), too strong in 6 of 14, with the right sign in 10 of 11 changes over 0.1 eV. Lone atoms' binding, nearly all on metals, had a median error of 26% (0.53 eV; always guessing the measured median gives 15%), too strong in 21 of 26, with the right sign in 48 of 62 changes over 0.1 eV. Whether the flat cluster of six is the lower gave the observed wetting in 50 of 59 pairs, and wrongly said 'wets' in 9 and 'does not wet' in 0, while guessing that metals alone are wetted gets 50. No nitride, silica or passivated face was among these. The search can miss a form's lowest cluster, and the slab, its mesh or a sheet's cell can be too small. A search of twice the effort from another seed, on 25 random pairs whose surface mostly stays intact, ended over 0.1 eV lower for 8 of 129 structures and as much higher for 1 (by at most 1.2 eV, or 11% of that one's binding against free atoms). It found 6 forms that the first hadn't, and missed 3. With a denser mesh (and a metal one layer thicker) or a wider sheet, the binding per atom of 12 clusters of four against free atoms moved by at most 0.09 eV (2%). Heaped less flat moved by at most 0.11 eV (10% of its mean size), but for one case whose new search missed the lowest heap, by 2.0 eV."], "members": [{"member": "2 atoms", "r²SCAN+rVV10": 3.31, "RPBE": 3.08, "PBEsol": 3.2}, {"member": "3 atoms", "r²SCAN+rVV10": 2.82, "RPBE": 2.62, "PBEsol": 2.73}, {"member": "4 atoms", "r²SCAN+rVV10": 2.47, "RPBE": 2.29, "PBEsol": 2.37}, {"member": "5 atoms", "note": "A reacted structure lies 0.6 eV lower in r²SCAN+rVV10. Its own record lists doubts.", "r²SCAN+rVV10": 2.41, "RPBE": 2.2, "PBEsol": 2.31}, {"member": "6 atoms", "note": "A reacted structure lies 2.1 eV lower in r²SCAN+rVV10. Its own record lists doubts.", "r²SCAN+rVV10": 2.35, "RPBE": 2.15, "PBEsol": 2.24}], "agreement": {"margin": 0.04, "all methods": {"on_each_member's_sign": {"agree": 5, "disagree": 0}, "on_each_pair's_order": {"agree": 10, "disagree": 0}}, "RPBE against r²SCAN+rVV10": {"on_each_member's_sign": {"agree": 5, "disagree": 0}, "on_each_pair's_order": {"agree": 10, "disagree": 0}, "mean_difference": -0.204, "mean_absolute_difference_as_percent_of_the_mean_size": 7.6, "mean_absolute_difference_in_changes_between_members_as_percent_of_their_mean_size": 4.7}, "PBEsol against r²SCAN+rVV10": {"on_each_member's_sign": {"agree": 5, "disagree": 0}, "on_each_pair's_order": {"agree": 10, "disagree": 0}, "mean_difference": -0.102, "mean_absolute_difference_as_percent_of_the_mean_size": 3.8, "mean_absolute_difference_in_changes_between_members_as_percent_of_their_mean_size": 2.1}}}, {"quantity": "heaped less flat, for the whole cluster (positive if flat is lower), in eV", "methods_and_checks": ["Slab DFT in our DFT code, on the lowest flat and heaped clusters that a search with learned potentials and DFT found. Each semilocal method relaxed those, and any hybrid's or VASP's values are single points. A positive binding is a gain. One that breaks or much stretches a bond of the slab counts as reacted, and is used only where no other was found, or where most clusters react. A cluster is heaped if an atom sits on top of others, or stands over 1.2 Å above one and clearly further from the slab, so an upright one counts. Any other is called flat, and can be tilted, puckered or even three-dimensional. Either may be a saddle. This method missed our own marks against measurements. In r²SCAN+rVV10, dimers' binding on metals had a median error of 47% (0.09 eV; always guessing the measured median gives 34%), too strong in 6 of 14, with the right sign in 10 of 11 changes over 0.1 eV. Lone atoms' binding, nearly all on metals, had a median error of 26% (0.53 eV; always guessing the measured median gives 15%), too strong in 21 of 26, with the right sign in 48 of 62 changes over 0.1 eV. Whether the flat cluster of six is the lower gave the observed wetting in 50 of 59 pairs, and wrongly said 'wets' in 9 and 'does not wet' in 0, while guessing that metals alone are wetted gets 50. No nitride, silica or passivated face was among these. The search can miss a form's lowest cluster, and the slab, its mesh or a sheet's cell can be too small. A search of twice the effort from another seed, on 25 random pairs whose surface mostly stays intact, ended over 0.1 eV lower for 8 of 129 structures and as much higher for 1 (by at most 1.2 eV, or 11% of that one's binding against free atoms). It found 6 forms that the first hadn't, and missed 3. With a denser mesh (and a metal one layer thicker) or a wider sheet, the binding per atom of 12 clusters of four against free atoms moved by at most 0.09 eV (2%). Heaped less flat moved by at most 0.11 eV (10% of its mean size), but for one case whose new search missed the lowest heap, by 2.0 eV."], "members": [{"member": "3 atoms", "r²SCAN+rVV10": 1.77, "RPBE": 1.23, "PBEsol": 1.71}, {"member": "4 atoms", "r²SCAN+rVV10": 1.62, "RPBE": 1.18, "PBEsol": 1.54}, {"member": "5 atoms", "note": "A reacted structure lies 0.6 eV lower in r²SCAN+rVV10. Its own record lists doubts.", "r²SCAN+rVV10": -0.94, "RPBE": -1.17, "PBEsol": -0.92}, {"member": "6 atoms", "note": "A reacted structure lies 2.1 eV lower in r²SCAN+rVV10. Its own record lists doubts.", "r²SCAN+rVV10": 0.29, "RPBE": -0.25, "PBEsol": 0.22}], "agreement": {"margin": 0.05, "all methods": {"on_each_member's_sign": {"agree": 3, "disagree": 1}, "on_each_pair's_order": {"agree": 5, "disagree": 0, "too_close_to_tell": 1}}, "RPBE against r²SCAN+rVV10": {"on_each_member's_sign": {"agree": 3, "disagree": 1}, "on_each_pair's_order": {"agree": 5, "disagree": 0, "too_close_to_tell": 1}, "mean_difference": -0.438, "mean_absolute_difference_as_percent_of_the_mean_size": 37.9, "mean_absolute_difference_in_changes_between_members_as_percent_of_their_mean_size": 10.9}, "PBEsol against r²SCAN+rVV10": {"on_each_member's_sign": {"agree": 4, "disagree": 0}, "on_each_pair's_order": {"agree": 6, "disagree": 0}, "mean_difference": -0.0475, "mean_absolute_difference_as_percent_of_the_mean_size": 5.0, "mean_absolute_difference_in_changes_between_members_as_percent_of_their_mean_size": 3.3}}}]}